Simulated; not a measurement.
{"formula": "Ra2NiSb2", "space_group": "C2/m", "property": "Bader charges", "method": {"name": "r²SCAN+rVV10, with Bader's analysis of the density", "program": "our DFT code", "known_error": "In our tests on over 100 crystals, our DFT code's and VASP's mean charges of an element differed by 0.01 e in the median, and by about 0.3 e at most, in perchlorates, where our DFT code's match a calculation with all the electrons."}, "notes": ["Sites are numbered by element in the order of the structure's list, and are given only where an element's atoms differ by 0.05 e or more.", "A Bader charge is not an oxidation state: in a salt it's usually smaller, and in an alloy it also counts how the atoms share the space.", "Our own script averages the atoms' charges, and gives any maximum of the density on a bond between two like atoms of a non-metal or metalloid to those atoms.", "Electrons between the atoms, as in an electride, count as an atom's unless the density has a maximum there.", "The values leave out spin–orbit coupling.", "The remaining notes are on the crystal's structure and ground state.", "Nearly all the compounds of Ra from which the hull is built are copies of like elements' compounds, so a missing competing phase is likelier than usual."], "values": {"mean_charges_e": {"Ra": 1.28, "Ni": -0.41, "Sb": -1.08}, "charges_of_unlike_sites_e": {"Sb1": -0.81, "Sb2": -1.34}, "mean_basin_volumes_Å3": {"Ra": 33.9, "Ni": 21.1, "Sb": 41.4}}, "structure": {"cell": {"a": 12.963, "b": 4.474, "c": 12.41, "beta": 107.49}, "sites": [["Ra", "4i", 0.0875, 0, 0.4004], ["Ra", "4i", 0.3105, 0, 0.8687], ["Ni", "4i", 0.4285, 0, 0.1831], ["Sb", "4i", 0.0439, 0, 0.8982], ["Sb", "4i", 0.352, 0, 0.3449]], "relaxed_in": "r²SCAN+rVV10", "starting_structure": "a guess, made by putting other elements into a known structure and scaling its cell"}, "ground_state": {"method": "r²SCAN+rVV10", "program": "our DFT code", "energy_above_hull_meV_per_atom": 110, "magnetic_order": "none"}, "run_times": {"this_property": ["Our DFT code, r²SCAN+rVV10 single point with Bader charges (10 atoms, 288 k-points): 26 s on 16 vCPUs (AMD EPYC)."]}}